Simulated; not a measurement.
{"formula": "Ac6MgGe2S14", "space_group": "P3", "property": "orbital make-up of the electronic states", "method": {"name": "r²SCAN+rVV10, with Löwdin's projections of the states", "program": "our DFT code", "known_error": "In our tests on 61 crystals, our DFT code and VASP agreed within 0.05 eV on a centre and 1 point on a share nine times in ten, but another choice of orbitals often changes a share by 10 to 60% of itself, and typically moves a centre by 0.1 eV, or by 0.3 for an early metal's d and 0.7 for a metal's p."}, "notes": ["Our DFT code projects the states on free atoms' orbitals, made orthogonal by Löwdin's method, and our own script averages over energy, so counts and shares are approximate.", "A shell's centre is the mean energy of the middle 80% of its filled states, over all its element's atoms, and its marks are the means around their 10% and 90% points. Its count includes its share of the bonds, so a formally empty shell has one too.", "Energies are from the valence-band top, and states are counted down to −12 eV, or −17 for Ac 6d, Ge 4s, Ge 4p and S 3p. A shell may have gaps between its marks, so its centre is a mean and needn't be a level. Weight in a distant band can pull a mark far out, and the centre too.", "The shares of the highest filled and the lowest empty state are means over any states that are degenerate with them. Those within 0.3 eV can differ, since a flatter band nearby can outweigh that state.", "The rest of the states lies in shells that aren't named, such as most elements' outer s, or in no orbital, as between the atoms. Most metals' empty p shells aren't projected on, so their neighbours' counts and shares take in part of that weight.", "The d shell of Ac is wide enough to take in part of the neighbours' states, so its weight in the filled states can be too high.", "The f shell of Ac is empty in the free atom, so its count is mixed in from other states, and its weight in the filled states depends much on the projection.", "r²SCAN puts the empty f levels of Ac too low, so their share of the lowest empty states can be too high.", "The values leave out spin–orbit coupling.", "The remaining notes are on the crystal's structure and ground state.", "The gap in r²SCAN+rVV10 is typically 20 to 30% too narrow, by our tests."], "structure": {"cell": {"a": 10.7, "c": 5.893}, "sites": [["Mg", "1a", 0, 0, 0.0085], ["Ac", "3d", 0.1222, 0.3573, 0.2552], ["Ac", "3d", 0.3573, 0.2335, 0.7445], ["Ge", "1b", "1/3", "2/3", 0.6745], ["Ge", "1c", "2/3", "1/3", 0.163], ["S", "1b", "1/3", "2/3", 0.0441], ["S", "1c", "2/3", "1/3", 0.5336], ["S", "3d", 0.0833, 0.2414, 0.7722], ["S", "3d", 0.1143, 0.5912, 0.5313], ["S", "3d", 0.241, 0.1601, 0.246], ["S", "3d", 0.5239, 0.1135, 0.023]], "relaxed_in": "r²SCAN+rVV10", "starting_structure": "a guess, made by putting other elements into another crystal's structure, and relaxing or resizing it with learned potentials"}, "values": {"filled_shells": {"Ac 6d": {"electrons_per_atom": 1.8, "centre_eV": null, "lower_mark_eV": null, "upper_mark_eV": -1.1}, "Ac 5f": {"electrons_per_atom": 0.5, "centre_eV": -2.51, "lower_mark_eV": -10.1, "upper_mark_eV": -0.6}, "Ge 4s": {"electrons_per_atom": 1.2, "centre_eV": -9.87, "lower_mark_eV": -14.5, "upper_mark_eV": -6.7}, "Ge 4p": {"electrons_per_atom": 2.2, "centre_eV": null, "lower_mark_eV": null, "upper_mark_eV": -2.9}, "S 3p": {"electrons_per_atom": 4.7, "centre_eV": -1.9, "lower_mark_eV": -4.3, "upper_mark_eV": -0.6}}, "shares_within_0.3_eV_of_the_valence_band_top_percent": {"S 3p": 91, "Ac 5f": 4, "Ac 6d": 2, "the rest": 3}, "shares_within_0.3_eV_of_the_conduction_band_bottom_percent": {"Ac 6d": 38, "S 3p": 24, "Ge 4s": 20, "Ac 5f": 7, "Ge 4p": 1, "the rest": 10}, "shares_of_the_highest_filled_state_percent": {"S 3p": 94, "Ac 5f": 3, "the rest": 3}, "shares_of_the_lowest_empty_state_percent": {"Ac 6d": 78, "Ac 5f": 5, "Ge 4p": 4, "S 3p": 3, "the rest": 11}}, "ground_state": {"method": "r²SCAN+rVV10", "program": "our DFT code", "energy_above_hull_meV_per_atom": 0, "magnetic_order": "none"}, "notes_on_the_results": {"notes": ["Part of Ac 6d lies far down, among the s bands, which pull its lower mark down to −12.1 eV, and can pull its centre too, which comes out at −3.84 eV, so neither is given as a value.", "Part of Ge 4p lies far down, among the s bands, which pull its lower mark down to −12.6 eV, and can pull its centre too, which comes out at −6.28 eV, so neither is given as a value."]}, "run_times": {"this_property": ["Our DFT code, r²SCAN+rVV10 single point with density of states (23 atoms, 45 k-points, 360-point k-mesh for the density of states): 3.7 min on 16 vCPUs (Intel Xeon)."]}}